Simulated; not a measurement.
{"series": "Clusters of 2 atoms on bare β-Mo₂N(001)", "what_changes": "the metal", "about": "These values are gathered from the members' own records, and the series may have further members that aren't given here. A pair of members is compared in the methods that have both. The methods disagree on it if two put it in opposite orders, each by more than any stated margin, and it's otherwise too close to tell if one is within that margin. Signs are counted likewise. A percentage is null where the mean size is within the margin. Agreement between methods doesn't show that they're right.", "quantities": [{"quantity": "binding per atom, against lone adatoms, in eV", "methods_and_checks": ["Slab DFT in our DFT code, on the lowest flat and heaped clusters that a search with learned potentials and DFT found. Each semilocal method relaxed those, and any hybrid's or VASP's values are single points. A positive binding is a gain. One that breaks or much stretches a bond of the slab counts as reacted, and is used only where no other was found, or where most clusters react. A cluster is heaped if an atom sits on top of others, or stands over 1.2 Å above one and clearly further from the slab, so an upright one counts. Any other is called flat, and can be tilted, puckered or even three-dimensional. Either may be a saddle. This method missed our own marks against measurements. In r²SCAN+rVV10, dimers' binding on metals had a median error of 47% (0.09 eV; always guessing the measured median gives 34%), too strong in 6 of 14, with the right sign in 10 of 11 changes over 0.1 eV. Lone atoms' binding, nearly all on metals, had a median error of 26% (0.53 eV; always guessing the measured median gives 15%), too strong in 21 of 26, with the right sign in 48 of 62 changes over 0.1 eV. Whether the flat cluster of six is the lower gave the observed wetting in 50 of 59 pairs, and wrongly said 'wets' in 9 and 'does not wet' in 0, while guessing that metals alone are wetted gets 50. No nitride, silica or passivated face was among these. The search can miss a form's lowest cluster, and the slab, its mesh or a sheet's cell can be too small. A search of twice the effort from another seed, on 25 random pairs whose surface mostly stays intact, ended over 0.1 eV lower for 8 of 129 structures and as much higher for 1 (by at most 1.2 eV, or 11% of that one's binding against free atoms). It found 6 forms that the first hadn't, and missed 3. With a denser mesh (and a metal one layer thicker) or a wider sheet, the binding per atom of 12 clusters of four against free atoms moved by at most 0.09 eV (2%). Heaped less flat moved by at most 0.11 eV (10% of its mean size), but for one case whose new search missed the lowest heap, by 2.0 eV."], "members": [{"member": "Al", "note": "Its own record lists doubts.", "PBEsol": -0.01, "r²SCAN+rVV10": 0.07, "RPBE": 0.05}, {"member": "Au", "note": "Its own record lists doubts.", "PBEsol": -0.9, "r²SCAN+rVV10": -0.88, "RPBE": -0.6}, {"member": "Bi", "note": "Its own record lists doubts.", "PBEsol": -0.68, "r²SCAN+rVV10": -0.7, "RPBE": -0.61}, {"member": "Co", "note": "A reacted structure lies 1.1 eV lower in PBEsol. Its own record lists doubts.", "PBEsol": 0.03, "r²SCAN+rVV10": -0.02, "RPBE": -0.01}, {"member": "Cu", "note": "Its own record lists doubts.", "PBEsol": -0.26, "r²SCAN+rVV10": -0.19}, {"member": "In", "note": "Its own record lists doubts.", "PBEsol": -0.07, "r²SCAN+rVV10": 0.01, "RPBE": 0.0}, {"member": "Ir", "note": "A reacted structure lies 1.6 eV lower in PBEsol. Its own record lists doubts.", "PBEsol": -0.33, "r²SCAN+rVV10": -0.35, "RPBE": -0.5}, {"member": "Mg", "note": "Its own record lists doubts.", "PBEsol": 0.12, "r²SCAN+rVV10": 0.18, "RPBE": 0.15}, {"member": "Mn", "note": "Its own record lists doubts.", "PBEsol": 0.04, "r²SCAN+rVV10": 0.16, "RPBE": 0.09}, {"member": "Mo", "note": "A reacted structure lies 0.8 eV lower in PBEsol. Its own record lists doubts.", "PBEsol": 0.29, "r²SCAN+rVV10": 0.4, "RPBE": 0.45}, {"member": "Nb", "note": "Its own record lists doubts.", "PBEsol": 0.28, "r²SCAN+rVV10": 0.34, "RPBE": 0.35}, {"member": "Ni", "note": "Its own record lists doubts.", "PBEsol": -0.13, "r²SCAN+rVV10": -0.08, "RPBE": -0.15}, {"member": "Pd", "note": "A reacted structure lies 0.3 eV lower in PBEsol. Its own record lists doubts.", "PBEsol": -0.46}, {"member": "Pt", "note": "A reacted structure lies 1.3 eV lower in PBEsol. Its own record lists doubts.", "PBEsol": -0.8, "r²SCAN+rVV10": -0.74, "RPBE": -0.78}, {"member": "Re", "note": "A reacted structure lies 1.5 eV lower in PBEsol. Its own record lists doubts.", "PBEsol": 0.27, "r²SCAN+rVV10": 0.33}, {"member": "Rh", "note": "A reacted structure lies 1.0 eV lower in PBEsol. Its own record lists doubts.", "PBEsol": -0.31, "r²SCAN+rVV10": -0.3, "RPBE": -0.4}, {"member": "Ru", "note": "A reacted structure lies 1.2 eV lower in PBEsol. Its own record lists doubts.", "PBEsol": 0.01, "r²SCAN+rVV10": -0.07, "RPBE": -0.13}, {"member": "Sb", "note": "Its own record lists doubts.", "PBEsol": -0.86, "r²SCAN+rVV10": -0.88, "RPBE": -0.8}, {"member": "Sn", "note": "Its own record lists doubts.", "PBEsol": -0.33, "r²SCAN+rVV10": -0.32, "RPBE": -0.26}, {"member": "Ta", "note": "Its own record lists doubts.", "PBEsol": 0.22, "r²SCAN+rVV10": 0.3, "RPBE": 0.28}, {"member": "Ti", "note": "In r²SCAN+rVV10 and RPBE its lone adatom is another, from a wider search. Its own record lists doubts.", "PBEsol": 0.2, "r²SCAN+rVV10": 0.2, "RPBE": 0.22}, {"member": "W", "note": "A reacted structure lies 1.4 eV lower in PBEsol. Its own record lists doubts.", "PBEsol": 0.23, "r²SCAN+rVV10": 0.34, "RPBE": 0.35}, {"member": "Zn", "note": "Its own record lists doubts.", "PBEsol": -0.26, "r²SCAN+rVV10": -0.19, "RPBE": -0.19}], "agreement": {"margin": 0.04, "r²SCAN+rVV10 against PBEsol": {"on_each_member's_sign": {"agree": 17, "disagree": 0, "too_close_to_tell": 5}, "on_each_pair's_order": {"agree": 204, "disagree": 1, "too_close_to_tell": 26}, "mean_difference": 0.0391, "mean_absolute_difference_as_percent_of_the_mean_size": 18.7, "mean_absolute_difference_in_changes_between_members_as_percent_of_their_mean_size": 14.4}, "RPBE against PBEsol": {"on_each_member's_sign": {"agree": 15, "disagree": 0, "too_close_to_tell": 5}, "on_each_pair's_order": {"agree": 168, "disagree": 2, "too_close_to_tell": 20}, "mean_difference": 0.0385, "mean_absolute_difference_as_percent_of_the_mean_size": 27.7, "mean_absolute_difference_in_changes_between_members_as_percent_of_their_mean_size": 24.7}}}, {"quantity": "energy per atom over the bulk metal, in eV", "methods_and_checks": ["Slab DFT in our DFT code, on the lowest flat and heaped clusters that a search with learned potentials and DFT found. Each semilocal method relaxed those, and any hybrid's or VASP's values are single points. A positive binding is a gain. One that breaks or much stretches a bond of the slab counts as reacted, and is used only where no other was found, or where most clusters react. A cluster is heaped if an atom sits on top of others, or stands over 1.2 Å above one and clearly further from the slab, so an upright one counts. Any other is called flat, and can be tilted, puckered or even three-dimensional. Either may be a saddle. This method missed our own marks against measurements. In r²SCAN+rVV10, dimers' binding on metals had a median error of 47% (0.09 eV; always guessing the measured median gives 34%), too strong in 6 of 14, with the right sign in 10 of 11 changes over 0.1 eV. Lone atoms' binding, nearly all on metals, had a median error of 26% (0.53 eV; always guessing the measured median gives 15%), too strong in 21 of 26, with the right sign in 48 of 62 changes over 0.1 eV. Whether the flat cluster of six is the lower gave the observed wetting in 50 of 59 pairs, and wrongly said 'wets' in 9 and 'does not wet' in 0, while guessing that metals alone are wetted gets 50. No nitride, silica or passivated face was among these. The search can miss a form's lowest cluster, and the slab, its mesh or a sheet's cell can be too small. A search of twice the effort from another seed, on 25 random pairs whose surface mostly stays intact, ended over 0.1 eV lower for 8 of 129 structures and as much higher for 1 (by at most 1.2 eV, or 11% of that one's binding against free atoms). It found 6 forms that the first hadn't, and missed 3. With a denser mesh (and a metal one layer thicker) or a wider sheet, the binding per atom of 12 clusters of four against free atoms moved by at most 0.09 eV (2%). Heaped less flat moved by at most 0.11 eV (10% of its mean size), but for one case whose new search missed the lowest heap, by 2.0 eV."], "members": [{"member": "Al", "note": "Its own record lists doubts.", "PBEsol": -0.34, "r²SCAN+rVV10": -0.4, "RPBE": -0.12}, {"member": "Au", "note": "Its own record lists doubts.", "PBEsol": 0.66, "r²SCAN+rVV10": 0.72, "RPBE": 0.15}, {"member": "Co", "note": "A reacted structure lies 1.1 eV lower in PBEsol. Its own record lists doubts.", "PBEsol": 1.08, "r²SCAN+rVV10": 1.15, "RPBE": 1.17}, {"member": "Cu", "note": "Its own record lists doubts.", "PBEsol": 0.71, "r²SCAN+rVV10": 0.79}, {"member": "Ir", "note": "A reacted structure lies 1.6 eV lower in PBEsol. Its own record lists doubts.", "PBEsol": 1.49, "r²SCAN+rVV10": 1.51, "RPBE": 1.37}, {"member": "Mg", "note": "Its own record lists doubts.", "PBEsol": -0.25, "r²SCAN+rVV10": -0.22, "RPBE": 0.03}, {"member": "Mo", "note": "A reacted structure lies 0.8 eV lower in PBEsol. Its own record lists doubts.", "PBEsol": 1.96, "r²SCAN+rVV10": 1.99, "RPBE": 1.92}, {"member": "Nb", "note": "Its own record lists doubts.", "PBEsol": 1.34, "r²SCAN+rVV10": 1.33, "RPBE": 1.43}, {"member": "Ni", "note": "Its own record lists doubts.", "PBEsol": 0.73, "r²SCAN+rVV10": 0.87, "RPBE": 0.76}, {"member": "Pd", "note": "A reacted structure lies 0.3 eV lower in PBEsol. Its own record lists doubts.", "PBEsol": 0.44}, {"member": "Pt", "note": "A reacted structure lies 1.3 eV lower in PBEsol. Its own record lists doubts.", "PBEsol": 0.78, "r²SCAN+rVV10": 0.72, "RPBE": 0.48}, {"member": "Re", "note": "A reacted structure lies 1.5 eV lower in PBEsol. Its own record lists doubts.", "PBEsol": 2.48, "r²SCAN+rVV10": 2.51}, {"member": "Rh", "note": "A reacted structure lies 1.0 eV lower in PBEsol. Its own record lists doubts.", "PBEsol": 0.97, "r²SCAN+rVV10": 0.94, "RPBE": 0.79}, {"member": "Ru", "note": "A reacted structure lies 1.2 eV lower in PBEsol. Its own record lists doubts.", "PBEsol": 1.7, "r²SCAN+rVV10": 1.7, "RPBE": 1.6}, {"member": "Ta", "note": "Its own record lists doubts.", "PBEsol": 1.65, "r²SCAN+rVV10": 1.73, "RPBE": 1.8}, {"member": "Ti", "note": "In r²SCAN+rVV10 and RPBE its lone adatom is another, from a wider search. Its own record lists doubts.", "PBEsol": 0.48, "r²SCAN+rVV10": 0.45, "RPBE": 0.7}, {"member": "W", "note": "A reacted structure lies 1.4 eV lower in PBEsol. Its own record lists doubts.", "PBEsol": 2.54, "r²SCAN+rVV10": 2.69, "RPBE": 2.6}, {"member": "Zn", "note": "Its own record lists doubts.", "PBEsol": 0.06, "r²SCAN+rVV10": 0.08, "RPBE": 0.1}], "agreement": {"margin": 0.04, "r²SCAN+rVV10 against PBEsol": {"on_each_member's_sign": {"agree": 17, "disagree": 0}, "on_each_pair's_order": {"agree": 131, "disagree": 2, "too_close_to_tell": 3}, "mean_difference": 0.0306, "mean_absolute_difference_as_percent_of_the_mean_size": 4.7, "mean_absolute_difference_in_changes_between_members_as_percent_of_their_mean_size": 7.1}, "RPBE against PBEsol": {"on_each_member's_sign": {"agree": 14, "disagree": 0, "too_close_to_tell": 1}, "on_each_pair's_order": {"agree": 99, "disagree": 5, "too_close_to_tell": 1}, "mean_difference": -0.00467, "mean_absolute_difference_as_percent_of_the_mean_size": 15.2, "mean_absolute_difference_in_changes_between_members_as_percent_of_their_mean_size": 25.0}}}, {"quantity": "heaped less flat, for the whole cluster (positive if flat is lower), in eV", "methods_and_checks": ["Slab DFT in our DFT code, on the lowest flat and heaped clusters that a search with learned potentials and DFT found. Each semilocal method relaxed those, and any hybrid's or VASP's values are single points. A positive binding is a gain. One that breaks or much stretches a bond of the slab counts as reacted, and is used only where no other was found, or where most clusters react. A cluster is heaped if an atom sits on top of others, or stands over 1.2 Å above one and clearly further from the slab, so an upright one counts. Any other is called flat, and can be tilted, puckered or even three-dimensional. Either may be a saddle. This method missed our own marks against measurements. In r²SCAN+rVV10, dimers' binding on metals had a median error of 47% (0.09 eV; always guessing the measured median gives 34%), too strong in 6 of 14, with the right sign in 10 of 11 changes over 0.1 eV. Lone atoms' binding, nearly all on metals, had a median error of 26% (0.53 eV; always guessing the measured median gives 15%), too strong in 21 of 26, with the right sign in 48 of 62 changes over 0.1 eV. Whether the flat cluster of six is the lower gave the observed wetting in 50 of 59 pairs, and wrongly said 'wets' in 9 and 'does not wet' in 0, while guessing that metals alone are wetted gets 50. No nitride, silica or passivated face was among these. The search can miss a form's lowest cluster, and the slab, its mesh or a sheet's cell can be too small. A search of twice the effort from another seed, on 25 random pairs whose surface mostly stays intact, ended over 0.1 eV lower for 8 of 129 structures and as much higher for 1 (by at most 1.2 eV, or 11% of that one's binding against free atoms). It found 6 forms that the first hadn't, and missed 3. With a denser mesh (and a metal one layer thicker) or a wider sheet, the binding per atom of 12 clusters of four against free atoms moved by at most 0.09 eV (2%). Heaped less flat moved by at most 0.11 eV (10% of its mean size), but for one case whose new search missed the lowest heap, by 2.0 eV."], "members": [{"member": "Ir", "note": "A reacted structure lies 1.6 eV lower in PBEsol. Its own record lists doubts.", "PBEsol": 2.09, "r²SCAN+rVV10": 1.73, "RPBE": 1.19}, {"member": "Pt", "note": "A reacted structure lies 1.3 eV lower in PBEsol. Its own record lists doubts.", "PBEsol": 1.16, "r²SCAN+rVV10": 1.22, "RPBE": 0.69}, {"member": "Rh", "note": "A reacted structure lies 1.0 eV lower in PBEsol. Its own record lists doubts.", "PBEsol": 2.38, "r²SCAN+rVV10": 2.15, "RPBE": 1.71}, {"member": "Ru", "note": "A reacted structure lies 1.2 eV lower in PBEsol. Its own record lists doubts.", "PBEsol": 2.51, "r²SCAN+rVV10": 1.99, "RPBE": 1.65}, {"member": "Zn", "note": "Its own record lists doubts.", "PBEsol": 0.82, "r²SCAN+rVV10": 0.93, "RPBE": 0.27}], "agreement": {"margin": 0.05, "all methods": {"on_each_member's_sign": {"agree": 5, "disagree": 0}, "on_each_pair's_order": {"agree": 9, "disagree": 1}}, "r²SCAN+rVV10 against PBEsol": {"on_each_member's_sign": {"agree": 5, "disagree": 0}, "on_each_pair's_order": {"agree": 9, "disagree": 1}, "mean_difference": -0.188, "mean_absolute_difference_as_percent_of_the_mean_size": 14.3, "mean_absolute_difference_in_changes_between_members_as_percent_of_their_mean_size": 36.5}, "RPBE against PBEsol": {"on_each_member's_sign": {"agree": 5, "disagree": 0}, "on_each_pair's_order": {"agree": 9, "disagree": 1}, "mean_difference": -0.69, "mean_absolute_difference_as_percent_of_the_mean_size": 38.5, "mean_absolute_difference_in_changes_between_members_as_percent_of_their_mean_size": 25.4}}}]}